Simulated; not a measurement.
{"series": "Adsorption of HfI4 on bare oxides", "what_changes": "the oxide", "about": "These values are gathered from the members' own records, and the series may have further members that aren't given here. A pair of members is compared in the methods that have both. The methods disagree on it if two put it in opposite orders, each by more than any stated margin, and it's otherwise too close to tell if one is within that margin. Signs are counted likewise. A percentage is null where the mean size is within the margin. Agreement between methods doesn't show that they're right.", "quantities": [{"quantity": "adsorption energy, in eV", "methods_and_checks": ["Plane-wave PAW DFT, with one adsorbate in a periodic slab's cell. A learned potential proposed the poses, r²SCAN+rVV10 relaxed the best, and the other functionals took its lowest structure, which they relaxed again on metals and left as it was elsewhere, so another form may be lower in them. Each value is for the lowest structure found in which the adsorbate stays whole, counted from the clean slab and the free adsorbate, and is negative for binding. A member that reacted in every start, or in effect in its lowest structure, is missing. Reactions weren't searched for and no barrier was calculated, so a member with no remark on a lower product may be only metastable too. Members can also differ in their cell, as each one's coverage shows, and unlike surfaces in their slab's thickness and in how fully they're ended."], "members": [{"member": "bare α-Al₂O₃(0001)", "note": "0.7 per nm²; Hf bonded to the surface's O at 2.08 Å; the search also met a lower product of a reaction, at -5.23 eV in r²SCAN+rVV10; its class is unchecked against measurements", "r²SCAN+rVV10": -4.04, "rev-vdW-DF2": -3.68, "RPBE-D3": -3.67, "HSE06-D3": -4.74, "ωB97M-V": -4.36}, {"member": "bare anatase TiO₂(101)", "note": "0.9 per nm²; Hf bonded to the surface's O at 2.07 Å; its class is unchecked against measurements", "r²SCAN+rVV10": -2.52, "rev-vdW-DF2": -2.03, "RPBE-D3": -1.64, "HSE06-D3": -3.22, "ωB97M-V": -2.69}, {"member": "bare Cu₂O(111)", "note": "0.8 per nm²; Hf bonded to the surface's O at 1.94 Å, with 1 Hf–I bond much stretched, with 2 Cu–O bonds of the slab opened; counted from a metastable form of the clean slab; the search also met a lower product of a reaction, at -5.32 eV in r²SCAN+rVV10; that product may have a partly filled band, so its energy may depend more than usual on the coverage; its class is unchecked against measurements; its own record has a doubt", "r²SCAN+rVV10": -5.17, "rev-vdW-DF2": -4.59, "RPBE-D3": -4.88, "HSE06-D3": -5.56, "ωB97M-V": -4.78}, {"member": "bare monoclinic ZrO₂(-111)", "note": "0.8 per nm²; Hf bonded to the surface's O at 1.97 Å; its class is unchecked against measurements", "r²SCAN+rVV10": -3.83, "rev-vdW-DF2": -3.26, "RPBE-D3": -3.03, "HSE06-D3": -4.57, "ωB97M-V": -4.27}, {"member": "bare α-MoO₃(010)", "note": "0.8 per nm²; Hf bonded to the surface's O at 2.23 Å; the search also met a lower product of a reaction, at -0.67 eV in r²SCAN+rVV10; that product may have a partly filled band, so its energy may depend more than usual on the coverage; its class is unchecked against measurements; its own record has a doubt", "r²SCAN+rVV10": -0.62, "rev-vdW-DF2": -0.44, "RPBE-D3": -0.42, "HSE06-D3": -0.79}, {"member": "bare monoclinic HfO₂(-111)", "note": "0.8 per nm²; Hf bonded to the surface's O at 1.98 Å; its class is unchecked against measurements", "r²SCAN+rVV10": -3.89, "rev-vdW-DF2": -3.26, "RPBE-D3": -3.07, "HSE06-D3": -4.55, "ωB97M-V": -4.31}, {"member": "bare monoclinic WO₃(001)", "note": "0.9 per nm²; Hf bonded to the surface's O at 2.09 Å; its class is unchecked against measurements", "r²SCAN+rVV10": -1.82, "rev-vdW-DF2": -1.5, "RPBE-D3": -1.24, "HSE06-D3": -2.04, "ωB97M-V": -1.8}], "agreement": {"margin": 0.05, "all methods": {"on_each_member's_sign": {"agree": 7, "disagree": 0}, "on_each_pair's_order": {"agree": 19, "disagree": 0, "too_close_to_tell": 2}}, "rev-vdW-DF2 against r²SCAN+rVV10": {"on_each_member's_sign": {"agree": 7, "disagree": 0}, "on_each_pair's_order": {"agree": 20, "disagree": 0, "too_close_to_tell": 1}, "mean_difference": 0.447, "mean_absolute_difference_as_percent_of_the_mean_size": 14.3, "mean_absolute_difference_in_changes_between_members_as_percent_of_their_mean_size": 10.7}, "RPBE-D3 against r²SCAN+rVV10": {"on_each_member's_sign": {"agree": 7, "disagree": 0}, "on_each_pair's_order": {"agree": 20, "disagree": 0, "too_close_to_tell": 1}, "mean_difference": 0.563, "mean_absolute_difference_as_percent_of_the_mean_size": 18.0, "mean_absolute_difference_in_changes_between_members_as_percent_of_their_mean_size": 18.1}, "HSE06-D3 against r²SCAN+rVV10": {"on_each_member's_sign": {"agree": 7, "disagree": 0}, "on_each_pair's_order": {"agree": 20, "disagree": 0, "too_close_to_tell": 1}, "mean_difference": -0.511, "mean_absolute_difference_as_percent_of_the_mean_size": 16.4, "mean_absolute_difference_in_changes_between_members_as_percent_of_their_mean_size": 15.3}, "ωB97M-V against r²SCAN+rVV10": {"on_each_member's_sign": {"agree": 6, "disagree": 0}, "on_each_pair's_order": {"agree": 13, "disagree": 0, "too_close_to_tell": 2}, "mean_difference": -0.157, "mean_absolute_difference_as_percent_of_the_mean_size": 8.3, "mean_absolute_difference_in_changes_between_members_as_percent_of_their_mean_size": 26.3}}}]}